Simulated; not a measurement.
{"material": "amorphous Al₄₄Si₄₂Y₁₄ oxide", "family": "silicate, aluminate and oxynitride glasses", "design": {"Al": 44, "Mg": 0, "Sr": 0, "La": 0, "Y": 14, "Sc": 0, "Ta": 0, "Ti": 0, "nitrogen": 0}, "nominal_atomic_percent": {"Al": 16.24, "Si": 15.5, "Y": 5.17, "O": 63.1}, "method": "One small cell of this glass, which a learned potential quenched from the melt. r²SCAN in the DFT code relaxed the atoms without spin, in a cell whose volume the potential had set, and HSE06 was run on the result. A gap lies between a cell's highest filled and lowest empty levels at Γ, so tail and defect states count. The formation energy is from the elements' crystals and O₂ and N₂ molecules, with no correction. The quench is many orders of magnitude faster than any real melt's, and the glass has no hydrogen or pores, so a deposited film may be denser or lighter. This composition may crystallise or unmix when it is really melted.", "check_against_measurements": "None of these values has been checked against measurements.", "atoms_in_the_cell": {"Al": 14, "O": 51, "Si": 12, "Y": 4}, "shows_crystalline_order": false, "formation_energy_ev_per_atom": -3.135, "r2scan_gap_ev": 4.729, "hse06_gap_ev": 5.838, "relaxation": {"converged": true, "steps": 8, "energy_change_ev": -0.114, "largest_force_left_ev_per_angstrom": 0.028}, "structure_from_the_learned_potential": {"cubic_cell_side_angstrom": 10.21, "positions_angstrom": {"Al": [[2.448, 9.346, 7.642], [5.294, 2.176, 1.106], [7.079, 4.526, 3.745], [4.672, 10.001, 9.748], [8.575, 2.076, 0.711], [8.381, 5.348, 6.591], [3.173, 7.579, 0.919], [9.786, 5.234, 3.545], [5.443, 0.069, 6.905], [3.292, 1.338, 3.45], [5.647, 6.85, 2.357], [5.379, 5.118, 0.084], [6.59, 1.465, 3.196], [0.062, 0.946, 8.494]], "O": [[4.395, 1.527, 9.982], [9.723, 1.885, 1.981], [6.878, 0.49, 7.771], [9.863, 9.164, 5.428], [3.63, 9.135, 0.534], [5.75, 8.969, 5.869], [7.057, 5.372, 0.126], [5.086, 4.006, 6.124], [2.059, 7.606, 7.507], [7.03, 10.124, 3.747], [9.509, 6.458, 0.572], [0.535, 5.196, 9.21], [8.491, 8.701, 8.737], [2.039, 10.165, 6.166], [9.303, 6.879, 6.695], [2.039, 5.321, 5.971], [8.829, 3.511, 9.991], [8.788, 0.871, 9.564], [9.434, 4.094, 7.332], [8.344, 4.96, 2.423], [4.693, 3.801, 1.049], [1.084, 9.765, 8.707], [1.646, 7.129, 0.231], [4.879, 1.356, 5.911], [2.983, 2.816, 7.18], [6.994, 1.873, 1.422], [8.368, 5.01, 4.885], [7.744, 7.78, 4.697], [2.12, 2.294, 2.423], [5.256, 8.156, 3.55], [4.306, 6.362, 6.981], [5.564, 5.345, 3.258], [0.715, 1.142, 4.281], [3.108, 7.688, 5.179], [0.341, 3.608, 3.984], [6.949, 2.869, 4.028], [0.857, 5.31, 2.242], [7.256, 7.261, 1.883], [10.093, 1.267, 6.745], [6.84, 5.505, 7.307], [2.329, 4.665, 0.55], [3.118, 9.83, 3.598], [4.129, 9.761, 8.045], [3.1, 7.21, 2.674], [4.851, 1.531, 2.682], [0.781, 2.583, 8.851], [4.787, 4.562, 8.735], [3.208, 2.81, 4.589], [6.368, 9.738, 10.066], [10.162, 6.826, 4.184], [4.649, 6.527, 0.863]], "Si": [[6.533, 8.823, 4.508], [0.938, 5.684, 0.632], [3.55, 8.32, 3.794], [9.29, 7.655, 5.226], [7.571, 9.964, 9.025], [5.299, 5.143, 7.269], [0.6, 2.247, 3.072], [9.901, 3.849, 8.883], [8.052, 6.047, 1.181], [4.103, 2.736, 5.984], [2.818, 6.654, 6.387], [0.562, 0.25, 5.641]], "Y": [[3.056, 3.16, 9.379], [1.098, 3.384, 6.091], [3.107, 4.589, 2.624], [0.068, 7.593, 8.749]]}}, "structure_relaxed_by_dft": {"cubic_cell_side_angstrom": 10.21, "positions_angstrom": {"Al": [[2.46, 9.378, 7.63], [5.281, 2.164, 1.115], [7.086, 4.537, 3.73], [4.669, 9.994, 9.751], [8.56, 2.073, 0.722], [8.365, 5.338, 6.58], [3.18, 7.594, 0.91], [9.787, 5.238, 3.53], [5.449, 0.067, 6.892], [3.271, 1.326, 3.462], [5.699, 6.877, 2.324], [5.375, 5.125, 0.079], [6.576, 1.478, 3.227], [0.027, 0.93, 8.474]], "O": [[4.396, 1.528, 9.98], [9.706, 1.92, 1.997], [6.887, 0.461, 7.759], [9.892, 9.127, 5.468], [3.595, 9.165, 0.533], [5.687, 8.953, 5.853], [7.052, 5.361, 0.136], [5.029, 4.034, 6.111], [2.056, 7.642, 7.491], [7.025, 10.15, 3.797], [9.524, 6.431, 0.546], [0.586, 5.154, 9.213], [8.505, 8.714, 8.742], [2.066, 10.172, 6.143], [9.303, 6.857, 6.685], [1.995, 5.316, 6.076], [8.843, 3.509, 10.01], [8.768, 0.881, 9.567], [9.419, 4.093, 7.352], [8.354, 4.969, 2.416], [4.691, 3.797, 1.046], [1.077, 9.771, 8.685], [1.651, 7.137, 0.224], [4.91, 1.375, 5.913], [2.978, 2.788, 7.194], [6.981, 1.884, 1.438], [8.372, 5.013, 4.878], [7.735, 7.791, 4.723], [2.112, 2.286, 2.425], [5.269, 8.16, 3.519], [4.29, 6.38, 7.033], [5.584, 5.372, 3.226], [0.722, 1.12, 4.266], [3.108, 7.614, 5.149], [0.337, 3.602, 4.005], [6.932, 2.891, 4.034], [0.873, 5.278, 2.226], [7.301, 7.285, 1.845], [10.11, 1.254, 6.724], [6.823, 5.508, 7.298], [2.395, 4.714, 0.549], [3.142, 9.813, 3.614], [4.137, 9.786, 8.046], [3.091, 7.219, 2.656], [4.835, 1.54, 2.696], [0.764, 2.566, 8.831], [4.796, 4.541, 8.731], [3.186, 2.779, 4.619], [6.362, 9.723, 10.083], [10.15, 6.833, 4.153], [4.67, 6.554, 0.845]], "Si": [[6.52, 8.83, 4.519], [0.962, 5.69, 0.628], [3.562, 8.296, 3.789], [9.287, 7.642, 5.218], [7.559, 9.958, 9.034], [5.285, 5.14, 7.267], [0.593, 2.251, 3.081], [9.899, 3.843, 8.894], [8.072, 6.046, 1.169], [4.096, 2.723, 5.996], [2.811, 6.656, 6.417], [0.576, 0.23, 5.628]], "Y": [[3.057, 3.159, 9.382], [1.081, 3.361, 6.119], [3.154, 4.612, 2.6], [0.059, 7.614, 8.73]]}}, "run_times": ["a learned potential's quench at 7 K/ps in LAMMPS, 4 melts to a run, 4 runs (401 atoms): 3,879 to 4,939 s each on 4 vCPUs (AMD EPYC).", "a learned potential's quench of 6 small cells in LAMMPS (76 atoms): 242 s on 4 vCPUs (AMD EPYC).", "r²SCAN relaxation, 6 runs (76 to 81 atoms): 20 to 42 s each on 16 vCPUs (AMD EPYC, Intel Xeon).", "r²SCAN single point, 6 runs (76 to 81 atoms): 5 to 8 s each on 16 vCPUs (AMD EPYC, Intel Xeon).", "HSE06 single point, 6 runs (76 to 81 atoms): 11 to 16 s each on 16 vCPUs (AMD EPYC, Intel Xeon)."]}